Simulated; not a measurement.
{"series": "Diffusion of Ru along grain boundaries of Mo (bcc)", "what_changes": "the boundary", "about": "These values are gathered from the members' own records, and the series may have further members that aren't given here. A pair of members is compared in the methods that have both. The methods disagree on it if two put it in opposite orders, each by more than any stated margin, and it's otherwise too close to tell if one is within that margin. Signs are counted likewise. A percentage is null where the mean size is within the margin. Agreement between methods doesn't show that they're right.", "quantities": [{"quantity": "activation energy in the easiest direction, in eV", "methods_and_checks": ["r²SCAN forms and saddles in the DFT code, from a learned potential's search, with the other methods as single points on those structures, scaled to their own lattices. They're at 0 K, with one defect in a small periodic cell. Each activation energy counts from the lowest state in its own cell, so a boundary that binds the mover can have a higher one than the crystal and still carry more. H, B, C, N and O were made to travel only as interstitials. This sort missed its lab check, of activation energies in metals. Differences between guests in one metal were off by 0.41 eV, or 148% of their measured size. Differences between metals' self-diffusion were off by 0.50 eV, or 54% of their measured size. Most guests' measurements are of the triple product, which includes segregation, and were compared with the route's top over the guest in the perfect crystal. The median of three of our higher-energy boundaries stood for a polycrystal. Each was taken in its easiest direction, though a real polycrystal needs the harder ones too."], "members": [{"member": "Σ3 (112)[1-10] symmetric tilt boundary", "r²SCAN": 3.91, "PBEsol": 3.81, "RPBE": 3.53}, {"member": "Σ3 (110) twist boundary", "r²SCAN": 3.47, "PBEsol": 3.37, "RPBE": 3.1}, {"member": "Σ5 (310)[001] symmetric tilt boundary", "note": "For Ru as an interstitial, or on a site beside an interstitial Mo atom, at the boundary: at its highest point in either direction the two sides have sheared by 0.6 Å, which one defect couldn't do to a wide boundary, so that barrier may depend on the cell's width.", "r²SCAN": 2.43, "PBEsol": 2.31, "RPBE": 2.23}, {"member": "Σ13 (431)[-111] symmetric tilt boundary", "r²SCAN": 2.76, "PBEsol": 2.69, "RPBE": 2.55}, {"member": "Σ11 (332)[1-10] symmetric tilt boundary", "r²SCAN": 3.16, "PBEsol": 3.1, "RPBE": 2.91}, {"member": "Σ13 (510)[001] symmetric tilt boundary", "r²SCAN": 2.54, "PBEsol": 2.46, "RPBE": 2.3}, {"member": "Σ7 (321)[-111] symmetric tilt boundary", "r²SCAN": 1.81, "PBEsol": 1.82, "RPBE": 1.67}, {"member": "Σ3 (111)[1-10] symmetric tilt boundary", "r²SCAN": 2.17, "PBEsol": 2.24, "RPBE": 2.02}, {"member": "Σ11 (113)[1-10] symmetric tilt boundary", "r²SCAN": 1.77, "PBEsol": 1.76, "RPBE": 1.66}, {"member": "Σ17 (530)[001] symmetric tilt boundary", "r²SCAN": 2.74, "PBEsol": 2.72, "RPBE": 2.52}, {"member": "Σ9 (114)[1-10] symmetric tilt boundary", "r²SCAN": 2.14, "PBEsol": 2.11, "RPBE": 1.99}, {"member": "Σ19 (116)[1-10] symmetric tilt boundary", "r²SCAN": 1.22, "PBEsol": 1.23, "RPBE": 1.21}, {"member": "Σ5 (210)[001] symmetric tilt boundary", "note": "For Ru in place of Mo, with one Mo vacancy, at the boundary: in this narrow cell it can travel through its periodic image, by a closed row of displaced atoms or by leaving a part of itself behind, which is no lone defect's route. Such forms, and the hops whose proposed paths do so, were set aside. ", "r²SCAN": 1.85, "PBEsol": 1.94, "RPBE": 1.75}, {"member": "Σ5 (001) twist boundary", "r²SCAN": 2.79, "PBEsol": 2.92, "RPBE": 2.69}], "agreement": {"margin": 0.05, "all methods": {"on_each_member's_sign": {"agree": 14, "disagree": 0}, "on_each_pair's_order": {"agree": 85, "disagree": 0, "too_close_to_tell": 6}}, "PBEsol against r²SCAN": {"on_each_member's_sign": {"agree": 14, "disagree": 0}, "on_each_pair's_order": {"agree": 85, "disagree": 0, "too_close_to_tell": 6}, "mean_difference": -0.02, "mean_absolute_difference_as_percent_of_the_mean_size": 2.6, "mean_absolute_difference_in_changes_between_members_as_percent_of_their_mean_size": 10.4}, "RPBE against r²SCAN": {"on_each_member's_sign": {"agree": 14, "disagree": 0}, "on_each_pair's_order": {"agree": 85, "disagree": 0, "too_close_to_tell": 6}, "mean_difference": -0.188, "mean_absolute_difference_as_percent_of_the_mean_size": 7.6, "mean_absolute_difference_in_changes_between_members_as_percent_of_their_mean_size": 13.8}}}, {"quantity": "segregation energy of the lowest state, in eV (negative where it's bound)", "methods_and_checks": ["r²SCAN forms and saddles in the DFT code, from a learned potential's search, with the other methods as single points on those structures, scaled to their own lattices. They're at 0 K, with one defect in a small periodic cell. Each activation energy counts from the lowest state in its own cell, so a boundary that binds the mover can have a higher one than the crystal and still carry more. H, B, C, N and O were made to travel only as interstitials. This sort missed its lab check, of activation energies in metals. Differences between guests in one metal were off by 0.41 eV, or 148% of their measured size. Differences between metals' self-diffusion were off by 0.50 eV, or 54% of their measured size. Most guests' measurements are of the triple product, which includes segregation, and were compared with the route's top over the guest in the perfect crystal. The median of three of our higher-energy boundaries stood for a polycrystal. Each was taken in its easiest direction, though a real polycrystal needs the harder ones too."], "members": [{"member": "Σ3 (112)[1-10] symmetric tilt boundary", "r²SCAN": -0.43, "PBEsol": -0.42, "RPBE": -0.41}, {"member": "Σ3 (110) twist boundary", "r²SCAN": -0.41, "PBEsol": -0.39, "RPBE": -0.39}, {"member": "Σ5 (310)[001] symmetric tilt boundary", "note": "For Ru as an interstitial, or on a site beside an interstitial Mo atom, at the boundary: at its highest point in either direction the two sides have sheared by 0.6 Å, which one defect couldn't do to a wide boundary, so that barrier may depend on the cell's width.", "r²SCAN": -0.68, "PBEsol": -0.66, "RPBE": -0.64}, {"member": "Σ13 (431)[-111] symmetric tilt boundary", "r²SCAN": -0.89, "PBEsol": -0.83, "RPBE": -0.81}, {"member": "Σ11 (332)[1-10] symmetric tilt boundary", "r²SCAN": -1.33, "PBEsol": -1.25, "RPBE": -1.2}, {"member": "Σ13 (510)[001] symmetric tilt boundary", "r²SCAN": -0.9, "PBEsol": -0.82, "RPBE": -0.81}, {"member": "Σ7 (321)[-111] symmetric tilt boundary", "r²SCAN": -0.97, "PBEsol": -0.93, "RPBE": -0.89}, {"member": "Σ3 (111)[1-10] symmetric tilt boundary", "r²SCAN": -1.17, "PBEsol": -1.12, "RPBE": -1.07}, {"member": "Σ11 (113)[1-10] symmetric tilt boundary", "r²SCAN": -1.11, "PBEsol": -1.01, "RPBE": -1.0}, {"member": "Σ17 (530)[001] symmetric tilt boundary", "r²SCAN": -1.1, "PBEsol": -1.04, "RPBE": -1.02}, {"member": "Σ9 (114)[1-10] symmetric tilt boundary", "r²SCAN": -1.17, "PBEsol": -1.12, "RPBE": -1.06}, {"member": "Σ19 (116)[1-10] symmetric tilt boundary", "r²SCAN": -1.25, "PBEsol": -1.23, "RPBE": -1.2}, {"member": "Σ5 (210)[001] symmetric tilt boundary", "note": "For Ru in place of Mo, with one Mo vacancy, at the boundary: in this narrow cell it can travel through its periodic image, by a closed row of displaced atoms or by leaving a part of itself behind, which is no lone defect's route. Such forms, and the hops whose proposed paths do so, were set aside. ", "r²SCAN": -0.96, "PBEsol": -0.93, "RPBE": -0.91}, {"member": "Σ5 (001) twist boundary", "r²SCAN": -1.13, "PBEsol": -1.09, "RPBE": -1.06}], "agreement": {"margin": 0.05, "all methods": {"on_each_member's_sign": {"agree": 14, "disagree": 0}, "on_each_pair's_order": {"agree": 79, "disagree": 0, "too_close_to_tell": 12}}, "PBEsol against r²SCAN": {"on_each_member's_sign": {"agree": 14, "disagree": 0}, "on_each_pair's_order": {"agree": 81, "disagree": 0, "too_close_to_tell": 10}, "mean_difference": 0.0471, "mean_absolute_difference_as_percent_of_the_mean_size": 4.9, "mean_absolute_difference_in_changes_between_members_as_percent_of_their_mean_size": 9.8}, "RPBE against r²SCAN": {"on_each_member's_sign": {"agree": 14, "disagree": 0}, "on_each_pair's_order": {"agree": 79, "disagree": 0, "too_close_to_tell": 12}, "mean_difference": 0.0736, "mean_absolute_difference_as_percent_of_the_mean_size": 7.6, "mean_absolute_difference_in_changes_between_members_as_percent_of_their_mean_size": 12.5}}}, {"quantity": "activation energy in the easiest direction less the perfect crystal's, in eV", "methods_and_checks": ["r²SCAN forms and saddles in the DFT code, from a learned potential's search, with the other methods as single points on those structures, scaled to their own lattices. They're at 0 K, with one defect in a small periodic cell. Each activation energy counts from the lowest state in its own cell, so a boundary that binds the mover can have a higher one than the crystal and still carry more. H, B, C, N and O were made to travel only as interstitials. This sort missed its lab check, of activation energies in metals. Differences between guests in one metal were off by 0.41 eV, or 148% of their measured size. Differences between metals' self-diffusion were off by 0.50 eV, or 54% of their measured size. Most guests' measurements are of the triple product, which includes segregation, and were compared with the route's top over the guest in the perfect crystal. The median of three of our higher-energy boundaries stood for a polycrystal. Each was taken in its easiest direction, though a real polycrystal needs the harder ones too."], "members": [{"member": "Σ3 (112)[1-10] symmetric tilt boundary", "r²SCAN": -0.02, "PBEsol": 0.05, "RPBE": 0.04}, {"member": "Σ3 (110) twist boundary", "r²SCAN": -0.45, "PBEsol": -0.39, "RPBE": -0.4}, {"member": "Σ5 (310)[001] symmetric tilt boundary", "note": "For Ru as an interstitial, or on a site beside an interstitial Mo atom, at the boundary: at its highest point in either direction the two sides have sheared by 0.6 Å, which one defect couldn't do to a wide boundary, so that barrier may depend on the cell's width.", "r²SCAN": -1.5, "PBEsol": -1.45, "RPBE": -1.26}, {"member": "Σ13 (431)[-111] symmetric tilt boundary", "r²SCAN": -1.16, "PBEsol": -1.07, "RPBE": -0.95}, {"member": "Σ11 (332)[1-10] symmetric tilt boundary", "r²SCAN": -0.76, "PBEsol": -0.66, "RPBE": -0.59}, {"member": "Σ13 (510)[001] symmetric tilt boundary", "r²SCAN": -1.39, "PBEsol": -1.3, "RPBE": -1.19}, {"member": "Σ7 (321)[-111] symmetric tilt boundary", "r²SCAN": -2.11, "PBEsol": -1.93, "RPBE": -1.83}, {"member": "Σ3 (111)[1-10] symmetric tilt boundary", "r²SCAN": -1.76, "PBEsol": -1.52, "RPBE": -1.48}, {"member": "Σ11 (113)[1-10] symmetric tilt boundary", "r²SCAN": -2.16, "PBEsol": -2.0, "RPBE": -1.83}, {"member": "Σ17 (530)[001] symmetric tilt boundary", "r²SCAN": -1.18, "PBEsol": -1.04, "RPBE": -0.98}, {"member": "Σ9 (114)[1-10] symmetric tilt boundary", "r²SCAN": -1.78, "PBEsol": -1.64, "RPBE": -1.5}, {"member": "Σ19 (116)[1-10] symmetric tilt boundary", "r²SCAN": -2.7, "PBEsol": -2.52, "RPBE": -2.28}, {"member": "Σ5 (210)[001] symmetric tilt boundary", "note": "For Ru in place of Mo, with one Mo vacancy, at the boundary: in this narrow cell it can travel through its periodic image, by a closed row of displaced atoms or by leaving a part of itself behind, which is no lone defect's route. Such forms, and the hops whose proposed paths do so, were set aside. ", "r²SCAN": -2.08, "PBEsol": -1.82, "RPBE": -1.75}, {"member": "Σ5 (001) twist boundary", "r²SCAN": -1.14, "PBEsol": -0.84, "RPBE": -0.8}], "agreement": {"margin": 0.05, "all methods": {"on_each_member's_sign": {"agree": 13, "disagree": 0, "too_close_to_tell": 1}, "on_each_pair's_order": {"agree": 85, "disagree": 0, "too_close_to_tell": 6}}, "PBEsol against r²SCAN": {"on_each_member's_sign": {"agree": 13, "disagree": 0, "too_close_to_tell": 1}, "on_each_pair's_order": {"agree": 85, "disagree": 0, "too_close_to_tell": 6}, "mean_difference": 0.147, "mean_absolute_difference_as_percent_of_the_mean_size": 10.2, "mean_absolute_difference_in_changes_between_members_as_percent_of_their_mean_size": 10.7}, "RPBE against r²SCAN": {"on_each_member's_sign": {"agree": 13, "disagree": 0, "too_close_to_tell": 1}, "on_each_pair's_order": {"agree": 85, "disagree": 0, "too_close_to_tell": 6}, "mean_difference": 0.242, "mean_absolute_difference_as_percent_of_the_mean_size": 16.8, "mean_absolute_difference_in_changes_between_members_as_percent_of_their_mean_size": 14.1}}}, {"quantity": "activation energy of that mover's dilute flux in the easiest direction less the perfect crystal's, in eV (with the segregation energy counted)", "methods_and_checks": ["r²SCAN forms and saddles in the DFT code, from a learned potential's search, with the other methods as single points on those structures, scaled to their own lattices. They're at 0 K, with one defect in a small periodic cell. Each activation energy counts from the lowest state in its own cell, so a boundary that binds the mover can have a higher one than the crystal and still carry more. H, B, C, N and O were made to travel only as interstitials. This sort missed its lab check, of activation energies in metals. Differences between guests in one metal were off by 0.41 eV, or 148% of their measured size. Differences between metals' self-diffusion were off by 0.50 eV, or 54% of their measured size. Most guests' measurements are of the triple product, which includes segregation, and were compared with the route's top over the guest in the perfect crystal. The median of three of our higher-energy boundaries stood for a polycrystal. Each was taken in its easiest direction, though a real polycrystal needs the harder ones too."], "members": [{"member": "Σ3 (112)[1-10] symmetric tilt boundary", "r²SCAN": -0.45, "PBEsol": -0.37, "RPBE": -0.37}, {"member": "Σ3 (110) twist boundary", "r²SCAN": -0.87, "PBEsol": -0.78, "RPBE": -0.79}, {"member": "Σ5 (310)[001] symmetric tilt boundary", "note": "For Ru as an interstitial, or on a site beside an interstitial Mo atom, at the boundary: at its highest point in either direction the two sides have sheared by 0.6 Å, which one defect couldn't do to a wide boundary, so that barrier may depend on the cell's width.", "r²SCAN": -2.18, "PBEsol": -2.11, "RPBE": -1.91}, {"member": "Σ13 (431)[-111] symmetric tilt boundary", "r²SCAN": -2.05, "PBEsol": -1.9, "RPBE": -1.76}, {"member": "Σ11 (332)[1-10] symmetric tilt boundary", "r²SCAN": -2.09, "PBEsol": -1.91, "RPBE": -1.79}, {"member": "Σ13 (510)[001] symmetric tilt boundary", "r²SCAN": -2.29, "PBEsol": -2.12, "RPBE": -2.01}, {"member": "Σ7 (321)[-111] symmetric tilt boundary", "r²SCAN": -3.09, "PBEsol": -2.86, "RPBE": -2.72}, {"member": "Σ3 (111)[1-10] symmetric tilt boundary", "r²SCAN": -2.93, "PBEsol": -2.63, "RPBE": -2.55}, {"member": "Σ11 (113)[1-10] symmetric tilt boundary", "r²SCAN": -3.27, "PBEsol": -3.0, "RPBE": -2.83}, {"member": "Σ17 (530)[001] symmetric tilt boundary", "r²SCAN": -2.29, "PBEsol": -2.07, "RPBE": -2.01}, {"member": "Σ9 (114)[1-10] symmetric tilt boundary", "r²SCAN": -2.95, "PBEsol": -2.76, "RPBE": -2.57}, {"member": "Σ19 (116)[1-10] symmetric tilt boundary", "r²SCAN": -3.95, "PBEsol": -3.75, "RPBE": -3.49}, {"member": "Σ5 (210)[001] symmetric tilt boundary", "note": "For Ru in place of Mo, with one Mo vacancy, at the boundary: in this narrow cell it can travel through its periodic image, by a closed row of displaced atoms or by leaving a part of itself behind, which is no lone defect's route. Such forms, and the hops whose proposed paths do so, were set aside. ", "r²SCAN": -3.04, "PBEsol": -2.74, "RPBE": -2.65}, {"member": "Σ5 (001) twist boundary", "r²SCAN": -2.27, "PBEsol": -1.93, "RPBE": -1.86}], "agreement": {"margin": 0.05, "all methods": {"on_each_member's_sign": {"agree": 14, "disagree": 0}, "on_each_pair's_order": {"agree": 79, "disagree": 1, "too_close_to_tell": 11}}, "PBEsol against r²SCAN": {"on_each_member's_sign": {"agree": 14, "disagree": 0}, "on_each_pair's_order": {"agree": 79, "disagree": 1, "too_close_to_tell": 11}, "mean_difference": 0.199, "mean_absolute_difference_as_percent_of_the_mean_size": 8.3, "mean_absolute_difference_in_changes_between_members_as_percent_of_their_mean_size": 9.7}, "RPBE against r²SCAN": {"on_each_member's_sign": {"agree": 14, "disagree": 0}, "on_each_pair's_order": {"agree": 84, "disagree": 0, "too_close_to_tell": 7}, "mean_difference": 0.315, "mean_absolute_difference_as_percent_of_the_mean_size": 13.1, "mean_absolute_difference_in_changes_between_members_as_percent_of_their_mean_size": 12.6}}}]}